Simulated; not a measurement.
{"formula": "La3Ge2S8Cl", "space_group": "C2/c", "property": "orbital make-up of the electronic states", "method": {"name": "r²SCAN, with Löwdin's projections of the states", "program": "our DFT code", "known_error": "In our tests on 61 crystals, our DFT code and VASP agreed within 0.05 eV on a centre and 1 point on a share nine times in ten, but another choice of orbitals often changes a share by 10 to 60% of itself, and typically moves a centre by 0.1 eV, or by 0.3 for an early metal's d and 0.7 for a metal's p."}, "notes": ["Our DFT code projects the states on free atoms' orbitals, made orthogonal by Löwdin's method, and our own script averages over energy, so counts and shares are approximate.", "A shell's centre is the mean energy of the middle 80% of its filled states, over all its element's atoms, and its marks are the means around their 10% and 90% points. Its count includes its share of the bonds, so a formally empty shell has one too.", "Energies are from the valence-band top, and states are counted down to −12 eV, or −17 for La 5d, Ge 4s, Ge 4p, S 3p and Cl 3p. A shell may have gaps between its marks, so its centre is a mean and needn't be a level. Weight in a distant band can pull a mark far out, and the centre too.", "The shares of the highest filled and the lowest empty state are means over any states that are degenerate with them. Those within 0.3 eV can differ, since a flatter band nearby can outweigh that state.", "The rest of the states lies in shells that aren't named, such as most elements' outer s, or in no orbital, as between the atoms. Most metals' empty p shells aren't projected on, so their neighbours' counts and shares take in part of that weight.", "The d shell of La is wide enough to take in part of the neighbours' states, so its weight in the filled states can be too high.", "The f shell of La is empty in the free atom, so its count is mixed in from other states, and its weight in the filled states depends much on the projection.", "r²SCAN puts the empty f levels of La too low, so their share of the lowest empty states can be too high.", "The remaining notes are on the crystal's structure and ground state.", "The gap in r²SCAN is typically 20 to 30% too narrow, by our tests."], "structure": {"cell": {"a": 15.943, "b": 7.872, "c": 11.18, "beta": 98.17}, "sites": [["La", "4e", 0, 0.1299, 0.25], ["La", "8f", 0.1936, 0.379, 0.6828], ["Ge", "8f", 0.1586, 0.0335, 0.0261], ["S", "8f", 0.0633, 0.1633, 0.5437], ["S", "8f", 0.1459, 0.0904, 0.8318], ["S", "8f", 0.1466, 0.2533, 0.1438], ["S", "8f", 0.2138, 0.4263, 0.4138], ["Cl", "4e", 0, 0.4978, 0.25]], "relaxed_in": "r²SCAN", "starting_structure": "a guess, made by putting other elements into another crystal's structure, and relaxing or resizing it with learned potentials"}, "values": {"filled_shells": {"La 5d": {"electrons_per_atom": 1.6, "centre_eV": null, "lower_mark_eV": null, "upper_mark_eV": -0.8}, "La 4f": {"electrons_per_atom": 0.2, "centre_eV": -1.37, "lower_mark_eV": -4.2, "upper_mark_eV": -0.4}, "Ge 4s": {"electrons_per_atom": 1.2, "centre_eV": -9.83, "lower_mark_eV": -13.7, "upper_mark_eV": -6.3}, "Ge 4p": {"electrons_per_atom": 2.2, "centre_eV": null, "lower_mark_eV": null, "upper_mark_eV": -2.6}, "S 3p": {"electrons_per_atom": 4.6, "centre_eV": -1.96, "lower_mark_eV": null, "upper_mark_eV": -0.5}, "Cl 3p": {"electrons_per_atom": 5.5, "centre_eV": -2.0, "lower_mark_eV": -2.9, "upper_mark_eV": -1.1}}, "shares_within_0.3_eV_of_the_valence_band_top_percent": {"S 3p": 89, "La 5d": 4, "Cl 3p": 2, "La 4f": 2, "the rest": 3}, "shares_within_0.3_eV_of_the_conduction_band_bottom_percent": {"La 5d": 25, "La 4f": 24, "S 3p": 20, "Ge 4s": 20, "Ge 4p": 2, "the rest": 8}, "shares_of_the_highest_filled_state_percent": {"S 3p": 88, "Cl 3p": 5, "La 5d": 3, "La 4f": 1, "the rest": 3}, "shares_of_the_lowest_empty_state_percent": {"La 5d": 26, "Ge 4s": 21, "S 3p": 21, "La 4f": 18, "Ge 4p": 3, "the rest": 10}}, "ground_state": {"method": "r²SCAN", "program": "our DFT code", "energy_above_hull_meV_per_atom": 0, "magnetic_order": "none"}, "notes_on_the_results": {"notes": ["Part of La 5d lies far down, among the s bands, which pull its lower mark down to −11.9 eV, and can pull its centre too, which comes out at −3.26 eV, so neither is given as a value.", "Part of Ge 4p lies far down, among the s bands, which pull its lower mark down to −12.1 eV, and can pull its centre too, which comes out at −6.28 eV, so neither is given as a value.", "Part of S 3p lies far down, among the s bands, which pull its lower mark down to −4.7 eV, so that isn't given as a value."]}, "run_times": {"this_property": ["Our DFT code, r²SCAN single point with density of states (28 atoms, 48 k-points, 320-point k-mesh for the density of states): 92 s on 16 vCPUs (Intel Xeon)."]}}